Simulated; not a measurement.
{"property": "local vibrational modes of a defect", "host": "orthorhombic Si₂N₂O", "formula": "Si2N2O", "defect": "a vacancy of O paired with an interstitial H", "symbol": "v_O–H_i", "charge": "-2", "space_group_of_the_host": "Cmc2_1", "series": ["Local modes of an interstitial H paired with another defect, in orthorhombic Si₂N₂O", "Local modes of v_O–H_i in orthorhombic Si₂N₂O, by charge", "Local modes of v_O–H_i(-2) across hosts"], "method": "Every value is calculated by DFT, and not measured, in the plane-wave PAW program VASP 6.6.1, and is in the meta-GGA r²SCAN unless it's under another method's name. The cell has 80 sites, on the lattice of r²SCAN in our DFT code, with one mean-value k-point, a cutoff of 500 eV and the PAW files H_GW, N_GW_new, O_GW_new and Si. Its charge has a uniform background, and its forces no correction for that. Each run began with a rough one in PBEsol, from neutral atoms, whose mismatch in charge can set off a BRMIX warning there. The form and spin that it starts from were the lowest at this charge in HSE06, in a search of many sites, shapes and spins in our DFT code, on an earlier build, in which this charge is stable for some Fermi levels. That leaves out states whose carrier spreads into the host's bands. Such a search misses a lower form in about 4% of cases. r²SCAN relaxed that start, and moved the light atom (H#1) by ±0.02 Å along three axes. The other force constants began as the perfect supercell's in r²SCAN, with guessed springs for new bonds. Those that a local mode needs were then calculated, by further moves along it, until at least 95% of it lay along calculated moves. That analysis is by our own code. To compare methods, the screened hybrid HSE06 and the GGAs PBEsol and RPBE were each set to relax the defect in that cell, and to move it there along the highest of those modes, up to three (only the highest of a degenerate set), allowing for a small change in their shape. All keep that one lattice. Each method's own would change its values. A stretch's anharmonic levels solve Schrödinger's equation on r²SCAN's curve along that mode alone. That leaves out its coupling to bends, rotation and the neighbours' own motion, which matters most for H between two atoms or in a strong hydrogen bond. There is no dispersion term, spin–orbit coupling, temperature or zero-point expansion of the lattice.", "lab_check": "For modes of H, r²SCAN passed a check against 43 measured lines, mostly stretches, in Si, Ge, III–V and II–VI compounds and oxides. Taking the anharmonic fundamental where one is given, it was 3.3% off on average and 12% at worst, and its changes between defects in one host were 15% off, with the right sign in all 61 that were over 3%. Ten of those stretches have only a harmonic value, which was 5% too high on average. With the same anharmonic shifts, HSE06 was about 4% off (mostly too high), PBEsol 6% (mostly too low) and RPBE 3%. Over both H and heavier atoms, 45 isotope shifts were 4.6% off. Most of the measured lines were read in abstracts, reviews and tables, and no mode in a gap of the host's bands was among them.", "known_error": "In 95 defects in oxides, nitrides and other crystals with wide gaps, a cell of about twice this size changed local modes by 0.5% on average and 2.6% at most, but for one that relaxed otherwise. A 2×2×2 k-mesh changed those of about 120 defects by 0.2% on average and 3% at most. Harder PAW files at 950 eV changed 115 defects' modes by 0.5% on average and 7% at most. Moving every atom changed three defects' by at most 0.2%. A mode near a band's edge can count as local in one cell and not in another, and one can be missed if it's weakly localised, above all in a gap, or if it lies mostly on a displaced neighbour. Under 1,000 cm⁻¹ HSE06's values, which come from its forces, are now and then rough. ", "definitions": "A local mode here lies outside the perfect crystal's phonon bands (over 1% above their top, or in a gap and 2.5% clear of them), and has at least 30% of its kinetic energy on the light atoms and their neighbours. The defect's other atoms may have modes of their own, which are given apart, and only where they were calculated and lie over 2% above the bands. The point group is that of the atoms within about 3 Å of the defect, to 0.05 Å. Modes that it makes degenerate are given as one, at their mean, since the cell's shape and its k-points can split them, and can lower the point group too. Wavenumbers are harmonic unless they're called anharmonic, and are for each element's commonest isotope. Whether a mode shows in infrared absorption or Raman scattering isn't calculated. A light atom's force constants and own wavenumbers are with every other atom held, along its three principal axes, and aren't lines of a spectrum. Its quartiles are those of the wavenumbers among which its kinetic energy along that axis is shared once all atoms move. Inside the host's bands these are rough, since they rest mostly on the perfect crystal's force constants, and are no sharp lines. A small v is a vacancy.", "notes": ["In the search this charge was stable over less than 0.15 eV of Fermi levels in HSE06 and not stable in r²SCAN, so it may not occur in equilibrium."], "structure_in_r²SCAN": {"shape": "One H lies between the sites, with 1 Si at 1.56 Å. A 2-fold site of O is empty, 1.55 Å from the H. Of the host's other atoms, these have drawn together: Si–Si from 3.14 to 2.30 Å.", "point_group": "C1", "atoms_Å": {"H#1": "0.000 0.000 0.000", "Si#2": "-0.600 1.359 0.470"}, "largest_force_left_eV/Å": 0.006}, "electrons_in_r²SCAN": {"net_spin_μB": 1, "moments_in_the_atoms'_spheres_μB": {"Si#2": 0.1}, "least_gap_within_one_spin_at_the_k_point_eV": 1.87, "energies_of_other_net_spins_above_it_unrelaxed_eV": {"3 μB": 4.22}}, "top_of_the_host's_phonon_bands_in_r²SCAN": "1209 cm⁻¹, from the force constants of a perfect cell of 160 sites. Those lack the long-range field of the longest longitudinal optical waves, which may lie higher, or in a gap. Without that field a gap among the optical bands can also close, and a mode in it then isn't listed.", "local_modes": [{"r²SCAN_wavenumber_cm⁻¹": 1823, "degeneracy": 1, "lies": "51% above the host's phonon bands", "motion": "It mainly stretches Si#2–H#1.", "shares_of_its_kinetic_energy": {"H#1": 0.97, "Si#2": 0.02}, "moves_for_a_longest_of_1": {"H#1": "0.29 -0.90 -0.32"}, "changes_of_bonds_with_those_moves": {"H#1–Si#2": 1.02}, "isotopes_in_r²SCAN": [{"change": "D in place of H at H#1", "wavenumber_cm⁻¹": 1307, "shift_cm⁻¹": -515.9, "ratio_of_H's_to_D's": 1.395}, {"change": "³⁰Si in place of ²⁸Si at Si#2", "wavenumber_cm⁻¹": 1822, "shift_cm⁻¹": -1.3}], "anharmonic_in_r²SCAN": {"fundamental_cm⁻¹": 1771, "change_from_the_harmonic_%": -2.9, "first_overtone_cm⁻¹": 3493, "fundamental_with_D_cm⁻¹": 1280, "ratio_of_H's_to_D's": 1.384, "change_in_Si#2–H#1_in_Å_and_energy_in_eV": ["-0.348 1.302", "-0.174 0.241", "0.000 0.000", "0.174 0.144", "0.348 0.468", "0.523 0.879"], "notes": ["Of the terms that are left out, the neighbours' giving way to its mean pull would by itself lower it by roughly 3%."]}, "by_method_cm⁻¹": {"r²SCAN": 1823, "HSE06": 1831, "PBEsol": 1723, "RPBE": 1824}, "methods'_range_as_%_of_their_mean": 6.0}], "light_atoms_in_r²SCAN": [{"atom": "H#1", "neighbours_Å": {"Si#2": 1.558}, "principal_axes": [{"axis": "-0.29 0.90 0.32", "force_constant_eV/Å²": 12.0, "own_wavenumber_cm⁻¹": 1801, "quartiles_cm⁻¹": [1820, 1820, 1820]}, {"axis": "0.96 0.29 0.07", "force_constant_eV/Å²": 3.63, "own_wavenumber_cm⁻¹": 990, "quartiles_cm⁻¹": [920, 1030, 1080]}, {"axis": "0.03 -0.33 0.94", "force_constant_eV/Å²": 2.26, "own_wavenumber_cm⁻¹": 781, "quartiles_cm⁻¹": [750, 780, 820]}], "harmonic_zero_point_energy_saved_by_D_meV": 64}], "bonds_by_method_Å": {"H#1–Si#2": {"r²SCAN": 1.558, "HSE06": 1.556, "PBEsol": 1.586, "RPBE": 1.56}}, "host_crystal": {"primitive_cell_Å": ["0.0000 0.0000 4.8559", "4.4423 2.7505 0.0000", "-4.4423 2.7505 0.0000"], "supercell_matrices": {"80 sites": [[0, 2, 0], [1, -1, -2], [-2, 1, 0]]}}, "run_times": ["r²SCAN relaxation, force constants and local modes, in VASP, in the small cell (80 atoms): 7,260 s on 16 vCPUs (AMD EPYC).", "HSE06 relaxation and displacements, in VASP, in the small cell (80 atoms): 2,612 s on 32 vCPUs (AMD EPYC).", "PBEsol relaxation and displacements, in VASP, in the small cell (80 atoms): 1,177 s on 16 vCPUs (AMD EPYC).", "RPBE relaxation and displacements, in VASP, in the small cell (80 atoms): 887 s on 16 vCPUs (AMD EPYC).", "r²SCAN single point at another spin, in VASP, in the small cell (80 atoms): 104 s on 16 vCPUs (AMD EPYC)."]}